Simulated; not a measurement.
{"series": "added HX (4.1 per nm², or 2/3 for each (1×1) cell of the unreconstructed face), on GaN(10-10), with one OH on each top Ga and one H on each top N", "what_changes": "the halogen X", "about": "These values are gathered from the members' own records, and the series may have further members that aren't given here. A pair of members is compared in the methods that have both. The methods disagree on it if two put it in opposite orders, each by more than any stated margin, and it's otherwise too close to tell if one is within that margin. Signs are counted likewise. A percentage is null where the mean size is within the margin. Agreement between methods doesn't show that they're right.", "quantities": [{"quantity": "the mean energy of HX(g) → HX(surface, split or whole), in eV", "methods_and_checks": ["r²SCAN+rVV10, on the lowest structures that a search on learned potentials and DFT's relaxations found. A mean or a change counts from the starting surface. RPBE, rev-vdW-DF2 and HSE06 are single points on the r²SCAN+rVV10 structures and lattice, and of those only rev-vdW-DF2 has dispersion. The cell keeps the untreated lattice, so a modified layer can be strained. Energies have no zero-point, thermal or spin–orbit terms, and none is a barrier. These values haven't been checked against measurements."], "members": [{"member": "F", "note": "Back bonds broken in the cell: 8 (6 of them to the starting surface's bridging OH, NHₓ or F). Added atoms that lie beneath a neighbour, other than H on N, O or a halogen: 0. Atoms other than H, N, O, S and halogens that lie over 1.2 Å from the starting places that they best match: 1 Ga (up to 2.5 Å; 1 lifted by over 1.5 Å, and at most 1.6). Still whole: 0 of the 4 HF. New bonds among the surface's own atoms: 1 Ga–N. New bonds to the starting surface's terminal groups aren't counted, though those can take part. Formed, and still on the surface: 2 NH₃ (1 bonded to an atom of the surface).", "r²SCAN+rVV10": -1.33, "RPBE": -0.78, "rev-vdW-DF2": -1.14, "HSE06": -1.02}, {"member": "Cl", "note": "Back bonds broken in the cell: 6 (6 of them to the starting surface's bridging OH, NHₓ or F). Added atoms that lie beneath a neighbour, other than H on N, O or a halogen: 0. Still whole: 0 of the 4 HCl. Formed, and still on the surface: 2 NH₄⁺.", "r²SCAN+rVV10": -1.38, "RPBE": -0.92, "rev-vdW-DF2": -1.27, "HSE06": -1.15}], "agreement": {"margin": 0.03, "all methods": {"on_each_member's_sign": {"agree": 2, "disagree": 0}, "on_each_pair's_order": {"agree": 1, "disagree": 0}}, "RPBE against r²SCAN+rVV10": {"on_each_member's_sign": {"agree": 2, "disagree": 0}, "on_each_pair's_order": {"agree": 1, "disagree": 0}, "mean_difference": 0.505, "mean_absolute_difference_as_percent_of_the_mean_size": 37.3, "mean_absolute_difference_in_changes_between_members_as_percent_of_their_mean_size": 180.0}, "rev-vdW-DF2 against r²SCAN+rVV10": {"on_each_member's_sign": {"agree": 2, "disagree": 0}, "on_each_pair's_order": {"agree": 1, "disagree": 0}, "mean_difference": 0.15, "mean_absolute_difference_as_percent_of_the_mean_size": 11.1, "mean_absolute_difference_in_changes_between_members_as_percent_of_their_mean_size": 160.0}, "HSE06 against r²SCAN+rVV10": {"on_each_member's_sign": {"agree": 2, "disagree": 0}, "on_each_pair's_order": {"agree": 1, "disagree": 0}, "mean_difference": 0.27, "mean_absolute_difference_as_percent_of_the_mean_size": 19.9, "mean_absolute_difference_in_changes_between_members_as_percent_of_their_mean_size": 160.0}}}, {"quantity": "the rise of the vacuum level over the slab's inside, in eV", "methods_and_checks": ["r²SCAN+rVV10, on the lowest structures that a search on learned potentials and DFT's relaxations found. A mean or a change counts from the starting surface. RPBE, rev-vdW-DF2 and HSE06 are single points on the r²SCAN+rVV10 structures and lattice, and of those only rev-vdW-DF2 has dispersion. The cell keeps the untreated lattice, so a modified layer can be strained. Energies have no zero-point, thermal or spin–orbit terms, and none is a barrier. These values haven't been checked against measurements. A rebuilt layer's shift of levels depends on the structure that its search ended in, which all the methods share. In 76 such layers a second search moved it by a mean 22% (0.24 eV) in r²SCAN+rVV10, and by up to 2 eV, with a change of sign. It moved 78 plain overlayers' shifts by a mean 4%, and seven of those by 0.05 to 0.5 eV."], "members": [{"member": "F", "r²SCAN+rVV10": -0.04, "RPBE": -0.04, "rev-vdW-DF2": -0.04, "HSE06": -0.04}, {"member": "Cl", "r²SCAN+rVV10": 0.65, "RPBE": 0.64, "rev-vdW-DF2": 0.61, "HSE06": 0.67}], "agreement": {"margin": 0.03, "all methods": {"on_each_member's_sign": {"agree": 2, "disagree": 0}, "on_each_pair's_order": {"agree": 1, "disagree": 0}}, "RPBE against r²SCAN+rVV10": {"on_each_member's_sign": {"agree": 2, "disagree": 0}, "on_each_pair's_order": {"agree": 1, "disagree": 0}, "mean_difference": -0.005, "mean_absolute_difference_as_percent_of_the_mean_size": 1.4, "mean_absolute_difference_in_changes_between_members_as_percent_of_their_mean_size": 1.4}, "rev-vdW-DF2 against r²SCAN+rVV10": {"on_each_member's_sign": {"agree": 2, "disagree": 0}, "on_each_pair's_order": {"agree": 1, "disagree": 0}, "mean_difference": -0.02, "mean_absolute_difference_as_percent_of_the_mean_size": 5.8, "mean_absolute_difference_in_changes_between_members_as_percent_of_their_mean_size": 5.8}, "HSE06 against r²SCAN+rVV10": {"on_each_member's_sign": {"agree": 2, "disagree": 0}, "on_each_pair's_order": {"agree": 1, "disagree": 0}, "mean_difference": 0.01, "mean_absolute_difference_as_percent_of_the_mean_size": 2.9, "mean_absolute_difference_in_changes_between_members_as_percent_of_their_mean_size": 2.9}}}, {"quantity": "the energy to take off NH₃(g), in eV", "methods_and_checks": ["r²SCAN+rVV10. Each value is one local removal from the lowest structure that a search found, with ligands from within 5 Å. What stays behind was only relaxed, so a value is an upper bound, and can jump by several eV between members with the atom that was within reach and how well its hole heals. All the methods share those structures, so their agreement doesn't make such a jump a trend in etching. None has been checked against a measurement. RPBE, rev-vdW-DF2 and HSE06 are single points on the r²SCAN+rVV10 structures and lattice, and of those only rev-vdW-DF2 has dispersion. The cell keeps the untreated lattice, so a modified layer can be strained. Energies have no zero-point, thermal or spin–orbit terms, and none is a barrier."], "members": [{"member": "F", "note": "Bonds cut: none. It had 3 of its 3 ligands already.", "r²SCAN+rVV10": 0.84, "RPBE": 0.37, "rev-vdW-DF2": 0.79, "HSE06": 0.59}, {"member": "Cl", "note": "Bonds cut: 1 N–H. It had 3 of its 3 ligands already.", "r²SCAN+rVV10": 1.0, "RPBE": 0.84, "rev-vdW-DF2": 0.98, "HSE06": 0.94}], "agreement": {"margin": 0.03, "all methods": {"on_each_member's_sign": {"agree": 2, "disagree": 0}, "on_each_pair's_order": {"agree": 1, "disagree": 0}}, "RPBE against r²SCAN+rVV10": {"on_each_member's_sign": {"agree": 2, "disagree": 0}, "on_each_pair's_order": {"agree": 1, "disagree": 0}, "mean_difference": -0.315, "mean_absolute_difference_as_percent_of_the_mean_size": 34.2, "mean_absolute_difference_in_changes_between_members_as_percent_of_their_mean_size": 193.7}, "rev-vdW-DF2 against r²SCAN+rVV10": {"on_each_member's_sign": {"agree": 2, "disagree": 0}, "on_each_pair's_order": {"agree": 1, "disagree": 0}, "mean_difference": -0.035, "mean_absolute_difference_as_percent_of_the_mean_size": 3.8, "mean_absolute_difference_in_changes_between_members_as_percent_of_their_mean_size": 18.7}, "HSE06 against r²SCAN+rVV10": {"on_each_member's_sign": {"agree": 2, "disagree": 0}, "on_each_pair's_order": {"agree": 1, "disagree": 0}, "mean_difference": -0.155, "mean_absolute_difference_as_percent_of_the_mean_size": 16.8, "mean_absolute_difference_in_changes_between_members_as_percent_of_their_mean_size": 118.7}}}]}